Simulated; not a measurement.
{"material": "amorphous Si₁₇Se₈₃", "family": "chalcogenide glasses", "design": {"Ge": 0, "As": 0, "Sb": 0, "Si": 17, "Ga": 0, "chalcogens": {"Se": 100}}, "nominal_atomic_percent": {"Si": 17, "Se": 83.0}, "method": "One small cell of this glass, which a learned potential quenched from the melt. r²SCAN-D3 in the DFT code relaxed the atoms without spin, in a cell whose volume the potential had set, and HSE06 was run on the result. A gap lies between a cell's highest filled and lowest empty levels at Γ. The gap without tail states leaves about four orbitals per hundred atoms out of each band. The formation energy is from the elements' crystals, with no correction. The quench is many orders of magnitude faster than any real melt's, and the glass has no hydrogen or pores, so a deposited film may be denser or lighter. This composition may crystallise or unmix when it is really melted. In tests r²SCAN-D3 lowered the potential's resting cells by 20 to 75 meV/atom, so the potential's structures are approximate.", "check_against_measurements": "None of these values has been checked against measurements.", "atoms_in_the_cell": {"Se": 65, "Si": 13}, "shows_crystalline_order": false, "formation_energy_ev_per_atom": -0.152, "r2scan_gap_ev": 1.004, "r2scan_gap_without_tail_states_ev": 1.744, "hse06_gap_ev": 1.696, "hse06_gap_without_tail_states_ev": 2.413, "relaxation": {"converged": true, "steps": 31, "energy_change_ev": -4.528, "largest_force_left_ev_per_angstrom": 0.056}, "structure_from_the_learned_potential": {"cubic_cell_side_angstrom": 13.632, "positions_angstrom": {"Se": [[3.586, 9.327, 3.229], [8.203, 6.139, 5.383], [3.614, 7.043, 8.458], [9.101, 6.876, 9.075], [4.124, 12.628, 1.677], [1.361, 6.344, 8.054], [0.532, 13.33, 0.553], [1.084, 10.533, 8.29], [9.157, 2.684, 4.761], [12.814, 12.937, 10.502], [3.826, 2.056, 4.741], [12.514, 1.089, 4.437], [5.605, 3.536, 4.252], [5.218, 2.854, 1.351], [11.874, 4.858, 5.238], [7.56, 0.877, 13.181], [8.939, 8.352, 4.812], [8.526, 11.655, 4.293], [7.813, 10.534, 11.011], [8.053, 4.064, 1.44], [11.63, 2.055, 7.716], [13.156, 6.296, 11.273], [12.851, 9.65, 12.648], [11.289, 8.309, 4.601], [0.393, 8.464, 10.993], [0.026, 7.422, 2.469], [13.287, 1.567, 10.97], [4.649, 5.197, 11.74], [7.275, 13.414, 5.285], [0.876, 6.961, 4.617], [11.93, 8.47, 6.877], [2.875, 5.813, 4.181], [9.905, 5.412, 2.11], [2.907, 2.419, 1.648], [7.878, 3.766, 10.666], [8.415, 0.096, 7.306], [2.619, 10.223, 13.215], [9.207, 2.197, 0.574], [3.907, 8.334, 6.491], [10.588, 12.82, 11.188], [1.301, 0.41, 7.148], [7.05, 10.238, 7.264], [4.136, 7.5, 12.126], [0.984, 5.002, 9.916], [4.138, 2.485, 7.062], [1.863, 3.214, 13.301], [9.518, 4.585, 9.132], [7.802, 7.003, 12.682], [4.426, 10.743, 9.527], [6.259, 9.84, 0.624], [3.036, 0.005, 11.748], [9.932, 10.88, 10.039], [5.519, 6.387, 1.846], [10.997, 11.174, 1.536], [11.203, 8.078, 13.213], [9.621, 9.484, 0.638], [9.381, 12.685, 2.355], [6.734, 6.907, 9.105], [0.554, 11.011, 4.874], [1.755, 6.854, 0.955], [4.002, 11.949, 5.984], [11.447, 12.11, 7.064], [5.829, 2.392, 12.716], [5.895, 3.979, 6.597], [6.819, 13.604, 9.053]], "Si": [[1.802, 11.878, 6.587], [9.776, 4.834, 4.323], [3.476, 7.185, 2.433], [4.778, 10.272, 7.333], [2.566, 12.466, 0.012], [6.76, 5.735, 11.083], [13.017, 10.48, 6.751], [6.621, 11.311, 9.224], [11.295, 2.674, 5.542], [4.142, 10.382, 1.273], [1.243, 1.145, 12.564], [5.843, 7.689, 0.001], [12.704, 0.359, 6.598]]}}, "structure_relaxed_by_dft": {"cubic_cell_side_angstrom": 13.632, "positions_angstrom": {"Se": [[3.844, 9.258, 3.068], [8.445, 6.208, 4.667], [3.725, 6.429, 8.17], [9.119, 7.155, 8.465], [4.024, 12.505, 1.556], [1.666, 5.433, 8.388], [0.265, 12.94, 0.755], [0.713, 10.688, 8.473], [9.247, 2.814, 4.363], [12.495, 13.524, 10.173], [3.547, 2.385, 5.05], [12.738, 1.201, 4.219], [5.578, 3.407, 4.222], [4.578, 3.169, 1.149], [12.018, 4.943, 4.83], [7.284, 0.665, 1.099], [9.147, 8.419, 4.094], [7.893, 11.805, 4.663], [8.359, 10.229, 10.947], [8.776, 3.97, 0.404], [11.585, 2.198, 7.384], [12.36, 6.025, 10.677], [12.832, 8.879, 12.969], [11.438, 8.437, 4.349], [12.071, 8.366, 10.825], [0.483, 6.08, 2.374], [12.744, 1.818, 11.497], [5.294, 4.895, 11.573], [6.875, 0.026, 5.71], [1.316, 6.99, 4.341], [11.997, 8.535, 6.675], [3.398, 5.833, 4.287], [10.594, 4.987, 1.53], [2.608, 2.18, 1.959], [8.952, 4.224, 10.433], [8.125, 0.415, 7.661], [2.443, 10.12, 13.185], [9.204, 1.661, 0.176], [3.501, 8.452, 6.887], [10.116, 13.43, 10.319], [1.255, 0.504, 7.172], [6.911, 10.208, 7.428], [4.488, 7.105, 11.929], [1.008, 5.612, 10.682], [4.768, 1.997, 7.084], [0.963, 3.004, 0.478], [9.273, 4.862, 8.148], [8.161, 7.019, 12.656], [4.645, 10.448, 10.11], [6.188, 9.874, 0.118], [2.493, 0.182, 11.873], [9.947, 11.23, 9.51], [5.943, 6.409, 1.758], [11.017, 11.954, 2.473], [10.964, 8.733, 0.758], [10.002, 10.84, 0.616], [9.264, 13.187, 3.267], [6.855, 7.111, 9.114], [0.741, 11.051, 4.957], [2.253, 6.663, 0.819], [3.976, 11.963, 6.621], [11.38, 12.278, 6.735], [5.631, 1.65, 13.327], [6.083, 3.906, 6.544], [6.739, 13.399, 9.472]], "Si": [[1.734, 11.919, 6.836], [10.011, 4.851, 3.73], [3.855, 7.058, 2.424], [4.656, 10.141, 7.853], [2.335, 12.353, 13.629], [7.304, 5.774, 10.912], [12.931, 10.601, 6.665], [6.787, 11.092, 9.534], [11.401, 2.779, 5.186], [4.142, 10.288, 1.083], [0.677, 1.046, 12.968], [6.115, 7.615, 13.472], [12.728, 0.489, 6.397]]}}, "run_times": ["a learned potential's quench at 0.5 K/ps in LAMMPS, 4 melts to a run, 4 runs (400 atoms): 3,689 to 3,974 s each on 4 vCPUs (Intel Xeon).", "a learned potential's quench of 6 small cells in LAMMPS (81 atoms): 253 s on 4 vCPUs (AMD EPYC).", "r²SCAN-D3 relaxation, 6 runs (78 to 82 atoms): 225 to 596 s each on 16 vCPUs (AMD EPYC, Intel Xeon).", "r²SCAN-D3 single point, 6 runs (78 to 82 atoms): 9 to 38 s each on 16 vCPUs (AMD EPYC, Intel Xeon).", "HSE06 single point, 6 runs (78 to 82 atoms): 23 to 60 s each on 16 vCPUs (AMD EPYC, Intel Xeon)."]}